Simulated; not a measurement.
{"material": "Fm-3m VN(100) on Fm-3m NiO(100)", "family": "metals on semiconductors and insulators", "design": {"substrate": "NiO", "film": "VN", "fit": 1}, "method": "One abrupt interface between two stoichiometric slabs in vacuum, at 0 K, with the film strained to the substrate. Indices are on the axes of each space group's standard setting. Each crystal was relaxed beforehand in r²SCAN+rVV10 in VASP. The learned potential PET-MAD ranked its faces and endings, and with D3 chose the arrangement, and but for magnetic metals and some other magnets set the film's thinning and inner displacements and each slab's far face, which DFT holds as they are. r²SCAN+rVV10 in our DFT code (PAW, 480 eV, dipole correction) relaxed up to 6 Å on each side of the interface, and the same atoms of each slab alone, for up to three pairs of endings. The values are those of the pair with the highest work of separation less the cost of its two cuts, which is the potential's less what the bare slabs gain in DFT. VN, which isn't taken to be a magnet, has no spin as a bare slab in those relaxations. Where that lowers it, the joined cell is also started from the lowest slab's spins, in both directions. Each cell's lowest state counts, and those single points give the energies and the levels. Band edges are those of the unstrained bulk crystals in HSE06, plus any spin–orbit shift, lined up by the atoms' potentials in each slab's middle, and followed to the interface along any field there.", "check_against_measurements": {"summary": "The barriers were compared with published measurements on 249 pairs, whatever face was measured and with a pair's two barriers related by its measured gap, and were 0.45 eV off for electrons and 0.53 for holes (root mean square), with the largest misses on wide gaps. Their differences between two substrates under one metal beat predicting none, though for electrons only narrowly without the gaps of over 5 eV, but those between two metals on one substrate didn't: they were 0.44 eV off against 0.38, though 70% of those measured at 0.2 eV or more had the right sign. The works were compared with those of 62 pairs, mostly from liquid drops on ceramics or glass and then raised by 28% (the median by which the solid metals' calculated surface energies exceed their liquids' measured surface tensions), and were 0.76 J/m² too high on average, most of all on nitrides, SiC and diamond, and their differences were worse than predicting none (1.04 against 0.54 J/m²). The dipole is unchecked. Where two metals' barriers were calculated to differ by 0.65 eV or more, the measured difference was typically a third of that, so a ranking of metals is the calculation's, and may not hold in real contacts. The 25 electron barriers that were calculated at 0.6 eV or less, with 1.5 eV or more for holes, were 0.5 eV too low on average. About a fifth of the library was added after this comparison: most of its magnets, ordered alloys and semimetals, every crystal of over 24 atoms, and those with Pr, Nd or a noble gas. Eleven electron barriers with those metals, seven of them Cr's, were then 0.77 eV off, or 0.43 without Cr on BN, which was 2.2 eV too low. Three more were stopped unfinished.", "properties": {"electron barrier": {"bar": "missed, with an error in a change of substrate of 0.63 eV, against a bar of 0.40 and 1.31 for predicting no change", "least_change_taken_as_resolved": "0.65 eV"}, "hole barrier": {"bar": "missed, with an error in a change of substrate of 0.80 eV, against a bar of 0.40 and 1.71 for predicting no change", "least_change_taken_as_resolved": "0.8 eV"}}, "failed": {"a barrier's change between two metals on one substrate": "an error of 0.44 eV, against a bar of 0.40 and 0.38 for predicting no change", "work of separation": "an error in a change of 1.04 J/m², against a bar of 0.45 and 0.54 for predicting no change"}}, "known_limit": "Against measurements of liquid metals on crystals with a gap, this method's works of separation did worse than predicting no change. They are those of ideal, clean faces, and can be many times the measured ones, above all on diamond, SiC and nitrides. Our DFT code often warns that a k-mesh, which is shifted off Γ, lacks the crystal's symmetry. For 107 bulk crystals with that warning, the HSE06 gaps were within 0.1 eV of VASP's. Its effect on the slabs is untested.", "warnings": ["HSE06 can miss a magnet's gap by over 1 eV. It makes those of iron(III)'s and chromium(III)'s oxides too wide, and those of manganese(II)'s compounds too narrow.", "Nothing tests how far the two crystals would react in time, or whether this interface could be grown. Other faces, endings or oxygen contents can give very different values."], "caution": "Some of these results are doubtful; see the notes after them.", "substrate": {"formula": "NiO", "space_group": "Fm-3m", "lattice_lengths_A": [4.149, 4.149, 4.149], "face": "(100)", "cells_in_the_ending": 1, "outer_planes_before_relaxing": "Ni₂O₂, Ni₂O₂ at 2.1 Å", "on_the_relaxed_bare_face": "each element's outermost atom lies at a depth of 0.0 Å for O and 0.0 Å for Ni", "space_group_note": "The group is that without the spins. The cell was relaxed in a magnetic order of lower symmetry.", "hse06_gap_eV": 4.74, "r2scan_rvv10_gap_without_spin_orbit_coupling_eV": 2.52, "spin_orbit_coupling_included": false, "bare_ionisation_energy_eV": 6.06, "bare_electron_affinity_eV": 1.32}, "film": {"formula": "VN", "space_group": "Fm-3m", "lattice_lengths_A": [4.099, 4.099, 4.099], "face": "(100)", "cells_in_the_ending": 1, "outer_planes_before_relaxing": "VN, VN at 2.0 Å", "on_the_relaxed_bare_face": "each element's outermost atom lies at a depth of 0.0 Å for N and 0.3 Å for V", "note": "The lattice lengths are the unstrained crystal's, and the bare levels the strained film's.", "bare_work_function_eV": null}, "fit": "2 cells of VN(100) on 1 of NiO(100), with [011] along [011], in 17.2 Å² and 60 atoms; the film is strained by +1.3% and +1.1% in the plane and −0.4% along its normal", "values": {"electron_barrier_eV": 1.65, "hole_barrier_eV": 3.09, "work_of_separation_J_per_m2": 3.19, "shortest_distance_across_A": 2.06, "interface_dipole_eV": null}, "standard_errors": {}, "definitions": {"electron_barrier_eV": "The substrate's conduction edge less the Fermi level.", "hole_barrier_eV": "The Fermi level less the substrate's valence edge.", "work_of_separation_J_per_m2": "The energy to part the interface into two relaxed slabs, with the film still strained.", "shortest_distance_across_A": "The shortest distance between an atom of the substrate and one of the film.", "interface_dipole_eV": "How far joining raises the film's levels against the substrate's, from where a common vacuum level puts them."}, "search": ["the learned potential PET-MAD, with D3's dispersion, relaxed 32 placings, and has a work of separation of 2.62 J/m² for this one", "NiO ends, before relaxing and in one cell of its face, in Ni₂O₂, Ni₂O₂ at 2.1 Å", "VN ends, before relaxing and in one cell of its face, in VN, VN at 2.0 Å", "the potential has no spin, and was given Mg in place of Ni"], "other_endings": [], "bonding": "shortest distance across 2.06 Å (N–Ni, the film's atom first); contacts within 1.17 times their covalent radii and 0.7 Å of both atoms' shortest: N–Ni 11.6 per nm² at 2.06 Å, V–O 11.6 per nm² at 2.16–2.17 Å", "magnetism": ["bulk NiO is antiferromagnetic, with 1.6 µB on Ni, which came lowest from 3 collinear starts in VASP's r²SCAN before it was relaxed, by 170 meV for each magnetic atom; longer and non-collinear orders weren't tried, and the real crystal's may differ", "in our DFT code, by Hirshfeld's partition and not in VASP's spheres, its magnetic atoms nearest the interface have 1.5 µB on Ni, against 1.6 µB on Ni at the bare face; inside the slab they have 1.6 µB on Ni", "NiO's cells are counted as magnetic ones, and its slab's moments needn't cancel", "in their lowest states, the joined cell has 0.0 µB, and its parts −1.7"], "moments_of_the_structures_atoms_bohr_magnetons": [1.61, 0.06, -1.61, -0.06, 1.57, -0.03, -1.57, 0.03, 1.56, 0.0, -1.56, -0.0, 1.56, 0.0, -1.56, -0.0, 1.56, 0.0, -1.56, -0.0, 1.56, 0.0, -1.56, -0.0, 1.56, 0.0, -1.56, -0.0, 1.57, -0.0, -1.57, 0.0, 1.53, -0.06, -1.53, 0.06, 1.09, -0.0, -1.19, -0.0, -1.35, -0.02, -1.39, -0.02, -1.17, -0.0, 1.43, -0.03, -1.09, 0.0, 1.19, 0.0, 1.35, 0.03, 1.39, 0.01, 1.14, 0.0, -1.4, 0.03], "structure": {"cell_A": [[2.936, 0.0, 0.0], [0.0, 5.862, 0.0], [0.0, 0.0, 43.2]], "symbols": "Ni O Ni O Ni O Ni O Ni O Ni O Ni O Ni O Ni O Ni O Ni O Ni O Ni O Ni O Ni O Ni O Ni O Ni O V N V N V N V N V N V N V N V N V N V N V N V N", "substrate_atoms": 36, "positions_from_the_learned_potential_A": [[2.93, 5.84, 7.04], [1.47, 1.44, 7.03], [2.93, 2.91, 7.04], [1.47, 4.37, 7.03], [1.47, 1.44, 9.14], [2.93, 2.91, 9.16], [1.47, 4.37, 9.14], [2.93, 5.84, 9.16], [2.94, 2.91, 11.24], [1.47, 4.37, 11.26], [2.94, 5.84, 11.24], [1.47, 1.44, 11.26], [1.47, 4.37, 13.35], [0.0, 5.84, 13.35], [1.47, 1.44, 13.35], [0.0, 2.91, 13.35], [0.0, 5.84, 15.42], [1.47, 1.45, 15.42], [0.0, 2.91, 15.42], [1.47, 4.38, 15.42], [1.47, 1.45, 17.5], [0.0, 2.92, 17.5], [1.47, 4.38, 17.5], [0.0, 5.85, 17.5], [2.94, 2.91, 19.6], [1.47, 4.38, 19.6], [2.94, 5.85, 19.6], [1.47, 1.45, 19.6], [1.47, 4.38, 21.7], [0.0, 5.85, 21.69], [1.47, 1.45, 21.7], [0.0, 2.92, 21.7], [0.0, 5.84, 23.8], [1.47, 1.44, 23.79], [0.0, 2.91, 23.81], [1.47, 4.38, 23.8], [0.01, 2.49, 35.94], [1.48, 1.02, 36.17], [1.48, 3.95, 34.14], [0.02, 2.49, 34.05], [0.01, 2.49, 32.02], [1.48, 3.95, 32.02], [1.47, 4.26, 30.09], [0.01, 2.73, 30.0], [0.0, 2.59, 27.91], [1.47, 4.11, 28.02], [1.47, 4.44, 26.07], [0.01, 2.89, 25.92], [0.01, 5.42, 35.94], [1.48, 3.96, 36.17], [1.48, 1.02, 34.14], [0.02, 5.42, 34.05], [0.01, 5.42, 32.02], [1.48, 1.02, 32.02], [1.47, 1.32, 30.08], [0.01, 5.66, 29.99], [0.01, 5.52, 27.9], [1.47, 1.18, 28.02], [1.47, 1.48, 26.07], [0.01, 5.83, 25.91]], "relaxed_positions_A": [[2.93, 5.84, 7.04], [1.47, 1.44, 7.03], [2.93, 2.91, 7.04], [1.47, 4.37, 7.03], [1.47, 1.44, 9.14], [2.93, 2.91, 9.16], [1.47, 4.37, 9.14], [2.93, 5.84, 9.16], [2.94, 2.91, 11.24], [1.47, 4.37, 11.26], [2.94, 5.84, 11.24], [1.47, 1.44, 11.26], [1.47, 4.37, 13.35], [0.0, 5.84, 13.35], [1.47, 1.44, 13.35], [0.0, 2.91, 13.35], [0.0, 5.84, 15.42], [1.47, 1.45, 15.42], [0.0, 2.91, 15.42], [1.47, 4.38, 15.42], [1.47, 1.45, 17.5], [0.0, 2.92, 17.5], [1.47, 4.38, 17.5], [0.0, 5.85, 17.5], [2.94, 2.93, 19.57], [1.47, 4.39, 19.58], [2.94, 5.86, 19.57], [1.47, 1.46, 19.58], [1.47, 4.4, 21.65], [-0.0, 5.87, 21.65], [1.47, 1.47, 21.65], [-0.0, 2.94, 21.65], [-0.0, 5.86, 23.73], [1.47, 1.47, 23.73], [-0.0, 2.93, 23.73], [1.47, 4.41, 23.72], [-0.0, 2.87, 35.93], [1.47, 1.41, 36.17], [1.47, 4.34, 34.13], [0.0, 2.87, 34.04], [-0.0, 2.87, 32.02], [1.46, 4.34, 32.02], [1.47, 4.46, 29.91], [0.0, 2.97, 29.93], [-0.0, 2.9, 27.84], [1.47, 4.39, 27.87], [1.47, 4.45, 25.89], [-0.0, 2.98, 25.78], [-0.0, 5.8, 35.93], [1.47, 4.34, 36.17], [1.47, 1.41, 34.13], [0.0, 5.8, 34.04], [-0.0, 5.8, 32.02], [1.46, 1.41, 32.02], [1.47, 1.53, 29.91], [0.0, 5.9, 29.94], [-0.0, 5.82, 27.86], [1.47, 1.46, 27.87], [1.47, 1.53, 25.9], [-0.0, 5.91, 25.79]], "largest_force_eV_per_A": 0.076}, "spins_of_the_non_magnet": ["from the spins that it had in the joined cell, VN's bare slab keeps up to 1.3 µB on V, by Hirshfeld's partition, and 1.7 µB in all, and lies 0.92 J/m² below its state with no spin", "from that slab's spins, the joined cell gains next to nothing"], "notes_on_the_results": {"warnings": ["VN is taken to have no magnetic order, and its bulk was relaxed with no spin, though r²SCAN may give it a moment.", "The atoms weren't relaxed again with those spins, and only a few collinear starts were tried. r²SCAN often favours magnetism too much, and the real crystal may have none.", "These values can't be compared with those of a calculation that gives VN no spin.", "The comparison with measurements was made on an earlier build than these single points, and wasn't repeated on theirs."], "why_null": "Values of bare_work_function_eV and interface_dipole_eV that aren't known to be sound are left out."}, "run_times": ["structure search with the learned potential PET-MAD and D3 (60 atoms): 130 s on 16 vCPUs (AMD EPYC).", "r²SCAN+rVV10 potentials and edges of a bulk crystal in our DFT code (4 atoms): 7 s on 16 vCPUs (AMD EPYC).", "HSE06 band edges of a bulk crystal in our DFT code (4 atoms): 9 s on 16 vCPUs (AMD EPYC).", "r²SCAN+rVV10 relaxation of a slab in our DFT code, 3 runs (24 to 60 atoms): 88 to 1,535 s each on 16 vCPUs (Intel Xeon).", "r²SCAN+rVV10 single point of a slab in our DFT code, 3 runs (24 to 60 atoms): 32 to 795 s each on 16 vCPUs (Intel Xeon).", "r²SCAN+rVV10 single point of a slab in our DFT code (24 atoms): 50 s on 8 vCPUs (Intel Xeon).", "r²SCAN+rVV10 single point of a slab, with spin, in our DFT code, 3 runs (24 atoms): 139 to 432 s each on 8 vCPUs (AMD EPYC, Intel Xeon).", "r²SCAN+rVV10 single point of a slab, with spin, in our DFT code, 4 runs (36 to 60 atoms): 90 to 372 s each on 16 vCPUs (Intel Xeon).", "potentials and band edges of a bulk crystal in our DFT code, in r²SCAN+rVV10 (4 atoms): 8 s on 16 vCPUs (Intel Xeon).", "HSE06 band edges of NiO, at listed points and over the zone, in our DFT code (4 atoms): 10 s on 16 vCPUs (AMD EPYC)."]}